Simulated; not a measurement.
{"series": "Adsorption of single atoms on bare CoSi₂(111), ending in a Si–Co–Si trilayer", "what_changes": "the element", "about": "These values are gathered from the members' own records, and the series may have further members that aren't given here. A pair of members is compared in the methods that have both. The methods disagree on it if two put it in opposite orders, each by more than any stated margin, and it's otherwise too close to tell if one is within that margin. Signs are counted likewise. A percentage is null where the mean size is within the margin. Agreement between methods doesn't show that they're right.", "quantities": [{"quantity": "adsorption energy, in eV", "methods_and_checks": ["Plane-wave PAW DFT, with one adsorbate in a periodic slab's cell. A learned potential proposed the poses, r²SCAN+rVV10 relaxed the best, and the other functionals took its lowest structure, which they relaxed again on metals and left as it was elsewhere, so another form may be lower in them. Each value is for the lowest structure found in which the adsorbate stays whole, counted from the clean slab and the free adsorbate, and is negative for binding. A member that reacted in every start, or in effect in its lowest structure, is missing. Reactions weren't searched for and no barrier was calculated, so a member with no remark on a lower product may be only metastable too. Members can also differ in their cell, as each one's coverage shows, and unlike surfaces in their slab's thickness and in how fully they're ended."], "members": [{"member": "H", "note": "0.9 per nm²; H bonded to the surface's Co at 1.59 Å; its class is unchecked against measurements", "r²SCAN+rVV10": -2.95, "rev-vdW-DF2": -2.89, "vdW-DF2": -2.62, "RPBE": -2.64}, {"member": "N", "note": "0.9 per nm²; N bonded to the surface's Si at 1.79 Å, with 3 Co–Si bonds of the slab opened; its class is unchecked against measurements", "r²SCAN+rVV10": -5.41, "rev-vdW-DF2": -5.56, "vdW-DF2": -4.94, "RPBE": -4.98}, {"member": "O", "note": "0.9 per nm²; O bonded to the surface's Si at 1.71 Å, with 3 Co–Si bonds of the slab opened; its class is unchecked against measurements", "r²SCAN+rVV10": -5.88, "rev-vdW-DF2": -5.92, "vdW-DF2": -5.46, "RPBE": -5.23}, {"member": "F", "note": "0.9 per nm²; F bonded to the surface's Si at 1.61 Å; its class is unchecked against measurements", "r²SCAN+rVV10": -4.95, "rev-vdW-DF2": -5.03, "vdW-DF2": -4.8, "RPBE": -4.66}, {"member": "S", "note": "0.9 per nm²; S bonded to the surface's Si at 2.34 Å, with 3 Co–Si bonds of the slab opened; its class is unchecked against measurements", "r²SCAN+rVV10": -4.91, "rev-vdW-DF2": -4.69, "vdW-DF2": -3.47, "RPBE": -4.16}, {"member": "Cl", "note": "0.9 per nm²; Cl bonded to the surface's Si at 2.16 Å; its class is unchecked against measurements", "r²SCAN+rVV10": -3.45, "rev-vdW-DF2": -3.3, "vdW-DF2": -2.92, "RPBE": -2.87}, {"member": "Br", "note": "0.9 per nm²; Br bonded to the surface's Si at 2.35 Å; its class is unchecked against measurements", "r²SCAN+rVV10": -3.06, "rev-vdW-DF2": -2.9, "vdW-DF2": -2.35, "RPBE": -2.43}], "agreement": {"margin": 0.05, "all methods": {"on_each_member's_sign": {"agree": 7, "disagree": 0}, "on_each_pair's_order": {"agree": 19, "disagree": 1, "too_close_to_tell": 1}}, "rev-vdW-DF2 against r²SCAN+rVV10": {"on_each_member's_sign": {"agree": 7, "disagree": 0}, "on_each_pair's_order": {"agree": 19, "disagree": 0, "too_close_to_tell": 2}, "mean_difference": 0.0457, "mean_absolute_difference_as_percent_of_the_mean_size": 2.8, "mean_absolute_difference_in_changes_between_members_as_percent_of_their_mean_size": 11.9}, "vdW-DF2 against r²SCAN+rVV10": {"on_each_member's_sign": {"agree": 7, "disagree": 0}, "on_each_pair's_order": {"agree": 19, "disagree": 1, "too_close_to_tell": 1}, "mean_difference": 0.579, "mean_absolute_difference_as_percent_of_the_mean_size": 13.2, "mean_absolute_difference_in_changes_between_members_as_percent_of_their_mean_size": 31.6}, "RPBE against r²SCAN+rVV10": {"on_each_member's_sign": {"agree": 7, "disagree": 0}, "on_each_pair's_order": {"agree": 19, "disagree": 1, "too_close_to_tell": 1}, "mean_difference": 0.52, "mean_absolute_difference_as_percent_of_the_mean_size": 11.9, "mean_absolute_difference_in_changes_between_members_as_percent_of_their_mean_size": 15.1}}}]}